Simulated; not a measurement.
{"title": "Ordered monolayers of R–OH (R = butyl) on bare Co(0001)", "method": "Plane-wave PAW DFT in VASP 6.6.1, at 0 K with no vibrations. rev-vdW-DF2 relaxed the structures, and r²SCAN+rVV10, optB88-vdW and BEEF-vdW are single points on those. The three vdW-DFs use VASP's recommended PAW datasets at 500 eV, and r²SCAN+rVV10 harder ones at 600 eV. The single points have real-space projectors, a dipole correction and on a metal a finer mesh of k-points than the relaxations. Smearing is Gaussian, of 0.15 eV on a metal and otherwise 0.03, and energies are extrapolated to none. At each density, rigid molecules with extended chains were packed from random starts, the learned potential PET-MAD-S with D3 relaxed and varied the best of those, and DFT relaxed the lowest few. The free molecule is the lowest of up to four conformers, with its chain extended. The face is a ferromagnet, with collinear spins.", "known_errors": "This kind of calculation missed our marks against measured monolayers, each of which was compared at its measured density, or else at the one with the lowest energy per molecule. For 33 layers the change of work function was off by 0.5 to 0.6 eV (69 to 87%, by the functional), mostly too negative, which is about as poor as guessing one value. Only 8 of those were measured from a clean face, and there rev-vdW-DF2 was off by 0.4 eV (56%). The tilts of 22 were off by 23° (109%), mostly too large. The thicknesses of 13 were off by 18%, and the densities of 18 by 19%, both mostly too small. The energies are unchecked. A second, harder search of 55 random layers found a packing over 0.1 eV lower for 3 of them, by up to 0.3 eV (16%). It moved their changes of work function, which depend strongly on the packing, by about 0.14 eV (12%) on average, and by up to 1.6 eV. Finer k-points moved 16 layers' energies by at most 0.02 eV (0.3% on average). The layer is a perfect crystal with at most three molecules in its cell, on a flat face. So small a cell can space the heads unevenly, which overstates a layer's crowding. A real layer has disordered chains, domains and pinholes, and may rebuild the face, as thiolates do on Cu, Ag and Au by binding adatoms. The search started from the stated form of the head, with acidic protons free to move, so another form may be lower. No barrier to forming the layer, or to its falling apart, was calculated. The energies leave out the entropy that a gas loses on binding, and any solvent, so they don't by themselves say which density forms. ", "face": {"name": "bare Co(0001)", "made": "The slab was cut from the bulk crystal, with 4 atomic layers. The lowest 2 are held at the bulk's places. It keeps the lattice constants of r²SCAN+rVV10, and was relaxed again in each layer's own cell."}, "molecule": {"formula": "C₄H₁₀O", "smiles": "OCCCC", "R": "butyl"}, "equation": "R–OH → RO* + ½ H₂", "notation": "* marks what is on the face, and a negative energy is downhill from the clean face and the gas. A tilt is from the face's normal, and the thickness runs from the clean face's highest atom to each molecule's highest, both other than H, and is averaged over the cell's molecules. The change of work function is that of the vacuum level over the face, against that under the slab. The change of moment is the whole cell's spin less the clean slab's, and is uncertain by about 0.2 μB, a third of a thiolate's.", "layers": [{"molecules_per_nm²": 5.44, "area_per_molecule_Å²": 18.4, "molecules_in_the_cell": 2, "k_points": "5×10, and 4×7 in r²SCAN+rVV10", "energy_of_the_equation_per_molecule_eV": {"rev-vdW-DF2": -0.93, "r²SCAN+rVV10": -1.06, "optB88-vdW": -1.1, "BEEF-vdW": -0.51}, "energy_per_area_in_rev-vdW-DF2_eV_per_nm²": -5.1, "change_of_work_function_eV": {"rev-vdW-DF2": -2.03, "r²SCAN+rVV10": -2.08, "optB88-vdW": -1.96, "BEEF-vdW": -1.85}, "change_of_moment_per_molecule_μB": {"rev-vdW-DF2": 0.1, "r²SCAN+rVV10": 0.3, "optB88-vdW": 0.0, "BEEF-vdW": 0.1}, "work_function_of_the_clean_slab_eV": {"rev-vdW-DF2": 5.23, "r²SCAN+rVV10": 5.11, "optB88-vdW": 5.22, "BEEF-vdW": 5.14}, "tilt_of_each_tail_degrees": [34, 22], "thickness_Å": 6.1, "gauche_bonds_within_the_cell's_tails": 0, "each_molecule's_bonds_to_the_face_Å": ["O–Co 1.98, O–Co 2.00, O–Co 2.05", "O–Co 1.98, O–Co 2.01, O–Co 2.09"], "packings_relaxed_with_the_potential": 78, "DFT's_other_packings_above_it_eV_per_molecule": [0.03, 0.08]}, {"molecules_per_nm²": 4.76, "area_per_molecule_Å²": 21.0, "molecules_in_the_cell": 1, "k_points": "8×10, and 6×7 in r²SCAN+rVV10", "energy_of_the_equation_per_molecule_eV": {"rev-vdW-DF2": -1.0, "r²SCAN+rVV10": -1.08, "optB88-vdW": -1.17, "BEEF-vdW": -0.57}, "energy_per_area_in_rev-vdW-DF2_eV_per_nm²": -4.8, "change_of_work_function_eV": {"rev-vdW-DF2": -2.09, "r²SCAN+rVV10": -2.13, "optB88-vdW": -2.06, "BEEF-vdW": -1.92}, "change_of_moment_per_molecule_μB": {"rev-vdW-DF2": 0.0, "r²SCAN+rVV10": 0.4, "optB88-vdW": -0.1, "BEEF-vdW": 0.0}, "work_function_of_the_clean_slab_eV": {"rev-vdW-DF2": 5.23, "r²SCAN+rVV10": 5.11, "optB88-vdW": 5.24, "BEEF-vdW": 5.14}, "tilt_of_each_tail_degrees": [43], "thickness_Å": 5.5, "gauche_bonds_within_the_cell's_tails": 0, "each_molecule's_bonds_to_the_face_Å": ["O–Co 1.99, O–Co 1.99, O–Co 2.00"], "packings_relaxed_with_the_potential": 54, "DFT's_other_packings_above_it_eV_per_molecule": [0.03, 0.03]}, {"molecules_per_nm²": 3.81, "area_per_molecule_Å²": 26.3, "molecules_in_the_cell": 1, "k_points": "7×10, and 5×7 in r²SCAN+rVV10", "energy_of_the_equation_per_molecule_eV": {"rev-vdW-DF2": -1.11, "r²SCAN+rVV10": -1.3, "optB88-vdW": -1.26, "BEEF-vdW": -0.72}, "energy_per_area_in_rev-vdW-DF2_eV_per_nm²": -4.2, "change_of_work_function_eV": {"rev-vdW-DF2": -1.86, "r²SCAN+rVV10": -1.86, "optB88-vdW": -1.81, "BEEF-vdW": -1.69}, "change_of_moment_per_molecule_μB": {"rev-vdW-DF2": 0.1, "r²SCAN+rVV10": 0.4, "optB88-vdW": 0.1, "BEEF-vdW": 0.1}, "work_function_of_the_clean_slab_eV": {"rev-vdW-DF2": 5.23, "r²SCAN+rVV10": 5.12, "optB88-vdW": 5.23, "BEEF-vdW": 5.13}, "tilt_of_each_tail_degrees": [51], "thickness_Å": 5.0, "gauche_bonds_within_the_cell's_tails": 0, "each_molecule's_bonds_to_the_face_Å": ["O–Co 1.98, O–Co 1.99, O–Co 2.00"], "packings_relaxed_with_the_potential": 53, "DFT's_other_packings_above_it_eV_per_molecule": [0.1, 0.11]}], "between_the_densities": {"molecules_per_nm²_with_the_lowest_energy_per_molecule": {"rev-vdW-DF2": 3.81, "r²SCAN+rVV10": 3.81, "optB88-vdW": 3.81, "BEEF-vdW": 3.81}, "one_density_is_within_0.05_eV_of_the_lowest_in_every_method": true, "energy_of_each_added_molecule_eV": {"from 3.81 to 4.76 per nm²": {"rev-vdW-DF2": -0.6, "r²SCAN+rVV10": -0.2, "optB88-vdW": -0.8, "BEEF-vdW": 0.0}, "from 4.76 to 5.44 per nm²": {"rev-vdW-DF2": -0.4, "r²SCAN+rVV10": -0.9, "optB88-vdW": -0.6, "BEEF-vdW": -0.1}}, "note": "An added molecule's energy is a small difference between two layers, which magnifies their errors several times."}, "structure_of_one_layer": {"molecules_per_nm²": 4.76, "cell_Å": [[-4.927, 0.0, 0.0], [0.0, -4.267, 0.0], [0.0, 0.0, 30.0]], "atoms_Å": ["Co -3.69 -0.71 1.00 held", "Co -2.46 -1.42 3.00 held", "Co -3.69 -0.71 5.05", "Co -2.44 -1.42 7.02", "Co -1.23 -0.71 1.00 held", "Co 0.00 -1.42 3.00 held", "Co -1.23 -0.73 5.01", "Co -0.03 -1.41 7.03", "Co -2.46 -2.84 1.00 held", "Co -1.23 -3.56 3.00 held", "Co -2.47 -2.84 5.03", "Co -1.23 -3.60 6.92", "Co 0.00 -2.84 1.00 held", "Co -3.69 -3.56 3.00 held", "Co 0.00 -2.84 5.03", "Co -3.70 -3.54 6.99", "O -3.69 -6.41 8.39", "C -3.63 -6.60 9.81", "C -4.96 -7.07 10.37", "C -4.84 -7.46 11.85", "C -6.16 -7.92 12.46", "H -3.34 -5.63 10.27", "H -2.84 -7.34 10.02", "H -5.72 -6.28 10.22", "H -5.30 -7.95 9.78", "H -4.09 -8.26 11.95", "H -4.45 -6.59 12.42", "H -6.91 -7.11 12.45", "H -6.03 -8.23 13.51", "H -6.58 -8.77 11.90"]}, "run_times": ["rev-vdW-DF2 relaxation of a molecule in VASP, with the learned potential PET-MAD-S choosing the steps, 2 runs (15 atoms): 256 to 331 s each on 32 vCPUs (AMD EPYC).", "single points of a molecule in VASP, in rev-vdW-DF2, optB88-vdW, BEEF-vdW (15 atoms): 272 s on 32 vCPUs (AMD EPYC).", "single points of a molecule in VASP, in r²SCAN+rVV10 (15 atoms): 201 s on 32 vCPUs (AMD EPYC).", "rev-vdW-DF2 relaxation of a molecule in VASP, with the learned potential PET-MAD-S choosing the steps (2 atoms): 160 s on 8 vCPUs (AMD EPYC).", "single points of a molecule in VASP, in rev-vdW-DF2, optB88-vdW, BEEF-vdW (2 atoms): 206 s on 8 vCPUs (AMD EPYC).", "single points of a molecule in VASP, in r²SCAN+rVV10 (2 atoms): 183 s on 8 vCPUs (AMD EPYC).", "search over packings with the learned potential PET-MAD-S and D3 (56 atoms): 424 s on 32 vCPUs (AMD EPYC).", "rev-vdW-DF2 relaxation in VASP, with the learned potential PET-MAD-S choosing the steps, 3 runs (56 atoms): 3,401 to 4,371 s each on 32 vCPUs (AMD EPYC, Intel Xeon).", "rev-vdW-DF2 relaxation in VASP, with the learned potential PET-MAD-S choosing the steps, 13 runs (16 to 34 atoms): 991 to 4,009 s each on 16 vCPUs (AMD EPYC, Intel Xeon).", "single points in VASP, in rev-vdW-DF2, optB88-vdW, BEEF-vdW, with spin, 8 runs (16 to 56 atoms): 1,164 to 4,728 s each on 32 vCPUs (AMD EPYC, Intel Xeon).", "single points in VASP, in r²SCAN+rVV10, with spin, 6 runs (16 to 56 atoms): 3,412 to 8,246 s each on 32 vCPUs (AMD EPYC).", "search over packings with the learned potential PET-MAD-S and D3, 2 runs (30 to 34 atoms): 248 to 368 s each on 16 vCPUs (AMD EPYC)."]}